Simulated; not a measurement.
{"series": "Adsorption of the hydrides of C, N, O and F on bare rutile TiO₂(110)", "what_changes": "the element", "about": "These values are gathered from the members' own records, and the series may have further members that aren't given here. A pair of members is compared in the methods that have both. The methods disagree on it if two put it in opposite orders, each by more than any stated margin, and it's otherwise too close to tell if one is within that margin. Signs are counted likewise. A percentage is null where the mean size is within the margin. Agreement between methods doesn't show that they're right.", "quantities": [{"quantity": "adsorption energy, in eV", "methods_and_checks": ["Plane-wave PAW DFT, with one adsorbate in a periodic slab's cell. A learned potential proposed the poses, r²SCAN+rVV10 relaxed the best, and the other functionals took its lowest structure, which they relaxed again on metals and left as it was elsewhere, so another form may be lower in them. Each value is for the lowest structure found in which the adsorbate stays whole, counted from the clean slab and the free adsorbate, and is negative for binding. A member that reacted in every start, or in effect in its lowest structure, is missing. Reactions weren't searched for and no barrier was calculated, so a member with no remark on a lower product may be only metastable too. Members can also differ in their cell, as each one's coverage shows, and unlike surfaces in their slab's thickness and in how fully they're ended."], "members": [{"member": "CH4", "note": "0.9 per nm²; C partly bonded to the surface's Ti at 3.02 Å", "r²SCAN+rVV10": -0.3, "rev-vdW-DF2": -0.23, "RPBE-D3": -0.3, "HSE06-D3": -0.33, "ωB97M-V": -0.32}, {"member": "NH3", "note": "0.9 per nm²; N bonded to the surface's Ti at 2.23 Å, hydrogen-bonded", "r²SCAN+rVV10": -1.42, "rev-vdW-DF2": -1.28, "RPBE-D3": -1.24, "HSE06-D3": -1.43, "ωB97M-V": -1.43}, {"member": "H2O", "note": "0.9 per nm²; O bonded to the surface's Ti at 2.19 Å, hydrogen-bonded", "r²SCAN+rVV10": -1.13, "rev-vdW-DF2": -0.97, "RPBE-D3": -0.85, "HSE06-D3": -1.06, "ωB97M-V": -1.11}], "agreement": {"margin": 0.05, "all methods": {"on_each_member's_sign": {"agree": 3, "disagree": 0}, "on_each_pair's_order": {"agree": 3, "disagree": 0}}, "rev-vdW-DF2 against r²SCAN+rVV10": {"on_each_member's_sign": {"agree": 3, "disagree": 0}, "on_each_pair's_order": {"agree": 3, "disagree": 0}, "mean_difference": 0.123, "mean_absolute_difference_as_percent_of_the_mean_size": 13.0, "mean_absolute_difference_in_changes_between_members_as_percent_of_their_mean_size": 8.0}, "RPBE-D3 against r²SCAN+rVV10": {"on_each_member's_sign": {"agree": 3, "disagree": 0}, "on_each_pair's_order": {"agree": 3, "disagree": 0}, "mean_difference": 0.153, "mean_absolute_difference_as_percent_of_the_mean_size": 16.1, "mean_absolute_difference_in_changes_between_members_as_percent_of_their_mean_size": 25.0}, "HSE06-D3 against r²SCAN+rVV10": {"on_each_member's_sign": {"agree": 3, "disagree": 0}, "on_each_pair's_order": {"agree": 3, "disagree": 0}, "mean_difference": 0.01, "mean_absolute_difference_as_percent_of_the_mean_size": 3.9, "mean_absolute_difference_in_changes_between_members_as_percent_of_their_mean_size": 8.9}, "ωB97M-V against r²SCAN+rVV10": {"on_each_member's_sign": {"agree": 3, "disagree": 0}, "on_each_pair's_order": {"agree": 3, "disagree": 0}, "mean_difference": -0.00333, "mean_absolute_difference_as_percent_of_the_mean_size": 1.8, "mean_absolute_difference_in_changes_between_members_as_percent_of_their_mean_size": 3.6}}}]}